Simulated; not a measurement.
{"property": "segregation of a dopant, solute or vacancy to a planar fault", "host": "AlN", "host_structure": "wurtzite", "fault": "I2 stacking fault on (0 0 0 1)", "guest": "Y on a site of Al, neutral", "series": ["Guests on sites of Al at the I2 stacking fault on (0 0 0 1) in wurtzite AlN"], "definition": "A segregation energy is that of the cell with the guest at a site, less that with it at the reference, 12.2 Å from the fault's middle. A negative one means that the fault binds the guest. The record is for this charge alone, which needn't be the stable one.", "method": "r²SCAN, with plane waves and PAW, in a fixed periodic cell of 240 sites, in which the faults lie 25 Å apart and the guest 10.8 Å from its images. The learned potential PET-MAD, which knows no charge, relaxed 24 starts, with the guest or its neighbours pushed off each site. r²SCAN relaxed every atom, from each ideal site, shaken and without symmetry. The plane waves faded out smoothly about a cutoff of 510 eV, with Gaussian smearing of 0.01 eV, and energies are taken to zero width. The k-mesh was 2×2×1, shifted off Γ. The DFT code's search for lower electronic states ran on each final structure, and included magnetic ones. HSE06 and PBEsol repeated the main sites as single points on r²SCAN's structures, at 480 and 480 eV. The structures were scaled by 1.002 for PBEsol, which brings the pure host to that functional's own volume. There is no spin–orbit coupling, and no vibration or temperature. Neighbours are listed out to 2.30 Å, or to 1.22 times the nearest one's distance if that is more.", "known_errors": "No segregation energy has been checked against a measurement. Wider or longer cells moved ten guests' energies by 0.003 eV (3%) on average, and at most by 0.019. A search with about three times the starts, and harder shakes, changed one of 32 cases drawn at random by over 0.01 eV: an interstitial H, by 0.08. None of those guests had a lone pair.", "segregation_energy_on_the_site_nearest_the_fault's_middle_eV": {"r2SCAN": 0.066, "HSE06": 0.062, "PBEsol": 0.059}, "lowest_site_near_the_fault": {"height_ang": -2.22, "segregation_energy_eV": {"r2SCAN": -0.053, "HSE06": -0.052, "PBEsol": -0.047}}, "sites": [{"height_ang": 0.3, "segregation_energy_eV": {"r2SCAN": 0.066, "HSE06": 0.062, "PBEsol": 0.059}, "r2SCAN": {"without_the_guest": {"stacking": "cubic", "neighbours_ang": "3 N at 1.894, 1 N at 1.908", "bader_charge_e": 2.49}, "neighbours_ang": "3 N at 2.159, 1 N at 2.196", "move_off_the_site_ang": 0.01, "bader_charge_e": 1.95, "gap_on_a_mesh_that_misses_the_band_edges_eV": 4.59}}, {"height_ang": -2.22, "segregation_energy_eV": {"r2SCAN": -0.053, "HSE06": -0.052, "PBEsol": -0.047}, "r2SCAN": {"without_the_guest": {"stacking": "cubic", "neighbours_ang": "3 N at 1.890, 1 N at 1.909", "bader_charge_e": 2.5}, "neighbours_ang": "3 N at 2.159, 1 N at 2.205", "move_off_the_site_ang": 0.07, "bader_charge_e": 1.96, "gap_on_a_mesh_that_misses_the_band_edges_eV": 4.5}}, {"height_ang": 2.81, "segregation_energy_eV": {"r2SCAN": 0.154}, "r2SCAN": {"without_the_guest": {"stacking": "hexagonal", "neighbours_ang": "4 N at 1.894", "bader_charge_e": 2.5}, "neighbours_ang": "3 N at 2.159, 1 N at 2.183", "move_off_the_site_ang": 0.02, "bader_charge_e": 1.96, "gap_on_a_mesh_that_misses_the_band_edges_eV": 4.74}}, {"height_ang": -4.71, "segregation_energy_eV": {"r2SCAN": 0.032}, "r2SCAN": {"without_the_guest": {"stacking": "hexagonal", "neighbours_ang": "3 N at 1.890, 1 N at 1.896", "bader_charge_e": 2.5}, "neighbours_ang": "3 N at 2.159, 1 N at 2.193", "move_off_the_site_ang": 0.08, "bader_charge_e": 1.97, "gap_on_a_mesh_that_misses_the_band_edges_eV": 4.58}}, {"height_ang": 10.29, "segregation_energy_eV": {"r2SCAN": 0.0}, "r2SCAN": {"without_the_guest": {"stacking": "hexagonal", "neighbours_ang": "3 N at 1.890, 1 N at 1.896", "bader_charge_e": 2.5}, "neighbours_ang": "3 N at 2.159, 1 N at 2.198", "move_off_the_site_ang": 0.06, "bader_charge_e": 1.97, "gap_on_a_mesh_that_misses_the_band_edges_eV": 4.79}}, {"height_ang": -12.18, "role": "the reference", "stands_at_eV": 0.0, "r2SCAN": {"without_the_guest": {"stacking": "hexagonal", "neighbours_ang": "3 N at 1.890, 1 N at 1.896", "bader_charge_e": 2.5}, "neighbours_ang": "3 N at 2.159, 1 N at 2.198", "move_off_the_site_ang": 0.06, "bader_charge_e": 1.97, "gap_on_a_mesh_that_misses_the_band_edges_eV": 4.78}}], "change_in_the_fault's_energy_for_each_percent_of_those_sites_mJ_per_m2": {"about": "It's an estimate for dilute guests spread at random, with no segregation. One part sums the energies on the 4 atomic planes of Al nearest the fault, and is uncertain by about 0.4, from the reference alone. The other is from the fault's own stress, as each per cent changes the lattice by +0.204%, taken as alike along all axes.", "r2SCAN": 9.8, "its_parts": {"from_the_sites": 3.8}}, "relaxation_volume_at_the_reference_from_the_cell's_pressure_r2SCAN_ang3": 12.8, "clean_fault_r2SCAN": {"energy_mJ_per_m2": 210, "expansion_along_the_normal_ang": 0.069, "volume_for_each_site_ang3": 10.44}, "perfect_crystal_r2SCAN": {"space_group": "P6_3mc (186)", "unstrained_cell_to_which_the_indices_refer": {"a_ang": 3.107, "b_ang": 3.107, "c_ang": 4.979, "alpha": 90.0, "beta": 90.0, "gamma": 120.0}, "bulk_modulus_at_fixed_shape_and_sites_GPa": 211, "unstrained_gap_eV": 4.91}, "structures_r2SCAN": {"about": "The atoms are those nearest the guest, in Å from it, with z along the fault's normal.", "cell_ang": [[9.321, -5.382, 0.0], [0.0, 10.763, 0.0], [-1.554, -0.897, 24.964]], "at_a_height_of_0.3_ang": ["Y 0.000 0.000 0.000", "N -1.770 -1.022 -0.695", "N 0.000 2.044 -0.695", "N 1.770 -1.022 -0.695", "N 0.000 0.000 2.196", "Al -1.606 -0.927 -2.568", "Al 0.000 1.855 -2.568", "Al 1.606 -0.927 -2.568", "Al 1.581 0.913 2.594", "Al 0.000 -1.826 2.594", "Al -1.581 0.913 2.594", "Al 1.570 2.760 -0.007", "Al -1.605 -2.740 -0.007", "Al -3.175 -0.020 -0.007", "Al 3.175 -0.020 -0.007", "Al 1.605 -2.740 -0.007", "Al -1.570 2.760 -0.007"], "at_the_reference": ["Y 0.000 0.000 0.000", "N -1.788 -1.032 -0.629", "N 1.788 -1.032 -0.629", "N 0.000 2.065 -0.629", "N 0.000 0.000 2.198", "N 0.000 0.000 -2.948", "Al -1.617 -0.934 -2.479", "Al 1.617 -0.934 -2.479", "Al 0.000 1.867 -2.479", "Al 1.568 2.764 0.055", "Al 3.178 -0.024 0.055", "Al -1.610 -2.740 0.055", "Al 1.610 -2.740 0.055", "Al -3.178 -0.024 0.055", "Al -1.568 2.764 0.055", "Al -1.577 -0.910 2.623", "Al 1.577 -0.910 2.623", "Al 0.000 1.821 2.623"]}, "run_times": ["r²SCAN relaxation of the perfect crystal, in the DFT code (4 atoms): 10 s on 8 vCPUs (AMD EPYC).", "r²SCAN relaxation of a fault, with single points of it and of the perfect crystal, in the DFT code (20 atoms): 39 s on 16 vCPUs (AMD EPYC).", "a search of a guest's sites and forms on the learned potential PET-MAD (240 atoms): 230 s on 16 vCPUs (AMD EPYC).", "r²SCAN runs of the wide cell without a guest, in the DFT code, 2 runs (240 atoms): 20 to 79 s each on 16 vCPUs (AMD EPYC, Intel Xeon).", "r²SCAN relaxation and single point of a guest at one site, in the DFT code, 6 runs (240 atoms): 233 to 576 s each on 16 vCPUs (AMD EPYC, Intel Xeon).", "HSE06 single points on r²SCAN's structures, in the DFT code (240 atoms): 1,818 s on 32 vCPUs (AMD EPYC 9755).", "PBEsol search for the perfect crystal's volume, in the DFT code (4 atoms): 4 s on 8 vCPUs (AMD EPYC).", "PBEsol single points on r²SCAN's structures, in the DFT code, 3 runs (240 atoms): 100 to 164 s each on 16 vCPUs (AMD EPYC 9755, Intel Xeon 6975P-C)."]}